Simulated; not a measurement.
{"material": "P4/mbm Nb₃Si₂(100) on P6₃mc CdSe(10-10)", "family": "metals on semiconductors and insulators", "design": {"substrate": "CdSe", "film": "Nb3Si2", "fit": 1}, "method": "One abrupt interface between two stoichiometric slabs in vacuum, at 0 K, with the film strained to the substrate. Each crystal was relaxed beforehand in r²SCAN+rVV10 in VASP. The learned potential PET-MAD ranked its faces and endings, and with D3 chose the arrangement, and but for a ferromagnet set the film's thinning and inner displacements and each slab's far face, which DFT holds as they are. r²SCAN+rVV10 in our DFT code (PAW, 480 eV, dipole correction) relaxed up to 6 Å on each side of the interface, and the same atoms of each slab alone, for up to three pairs of endings. The values are those of the pair with the highest work of separation less what its two cuts cost in the potential. Band edges are those of the unstrained bulk crystals in HSE06, plus any spin–orbit shift from r²SCAN in VASP, lined up by the atoms' potentials in each slab's middle, and followed to the interface along any field there.", "check_against_measurements": {"summary": "The barriers were compared with published measurements on 249 pairs, whatever face was measured and with a pair's two barriers related by its measured gap, and were 0.45 eV off for electrons and 0.53 for holes (root mean square), with the largest misses on wide gaps. Their differences between two substrates under one metal beat predicting none, though for electrons only narrowly without the gaps of over 5 eV, but those between two metals on one substrate didn't: they were 0.44 eV off against 0.38, though 70% of those measured at 0.2 eV or more had the right sign. The works were compared with those of 62 pairs, mostly from liquid drops on ceramics or glass and then raised by 28% (the median by which the solid metals' calculated surface energies exceed their liquids' measured surface tensions), and were 0.76 J/m² too high on average, most of all on nitrides, SiC and diamond, and their differences were worse than predicting none (1.04 against 0.54 J/m²). The dipole is unchecked. Where two metals' barriers were calculated to differ by 0.65 eV or more, the measured difference was typically a third of that, so a ranking of metals is the calculation's, and may not hold in real contacts. The 25 electron barriers that were calculated at 0.6 eV or less, with 1.5 eV or more for holes, were 0.5 eV too low on average. About a fifth of the library was added after this comparison: most of its magnets, ordered alloys and semimetals, every crystal of over 24 atoms, and those with Pr, Nd or a noble gas. Eleven electron barriers with those metals, seven of them Cr's, were then 0.77 eV off, or 0.43 without Cr on BN, which was 2.2 eV too low. Three more were stopped unfinished.", "properties": {"electron barrier": {"bar": "missed, with an error in a change of substrate of 0.63 eV, against a bar of 0.40 and 1.31 for predicting no change", "least_change_taken_as_resolved": "0.65 eV"}, "hole barrier": {"bar": "missed, with an error in a change of substrate of 0.80 eV, against a bar of 0.40 and 1.71 for predicting no change", "least_change_taken_as_resolved": "0.8 eV"}}, "failed": {"a barrier's change between two metals on one substrate": "an error of 0.44 eV, against a bar of 0.40 and 0.38 for predicting no change", "work of separation": "an error in a change of 1.04 J/m², against a bar of 0.45 and 0.54 for predicting no change"}}, "known_limit": "Against measurements of liquid metals on crystals with a gap, this method's works of separation did worse than predicting no change. They are those of ideal, clean faces, and can be many times the measured ones, above all on diamond, SiC and nitrides. Where a line on other endings gives only their values, their warnings weren't printed. Such an ending may have a field, charge in its bands, next to no gap or rearranged atoms, as about half of those in a test of junctions did.", "warnings": ["Nothing tests whether the two crystals would react, or whether this interface could be grown. Other faces, endings or oxygen contents can give very different values."], "caution": "Some of these results are doubtful; see the notes after them.", "substrate": {"formula": "CdSe", "space_group": "P6_3mc", "lattice_lengths_A": [4.328, 4.328, 7.049], "face": "(10-10)", "cells_in_the_ending": 1, "outer_planes_before_relaxing": "CdSe, CdSe at 1.2 Å", "hse06_gap_eV": 1.46, "spin_orbit_coupling_included": true, "bare_ionisation_energy_eV": 6.23, "bare_electron_affinity_eV": 4.77}, "film": {"formula": "Nb3Si2", "space_group": "P4/mbm", "lattice_lengths_A": [6.72, 6.72, 3.497], "face": "(100)", "cells_in_the_ending": 1, "outer_planes_before_relaxing": "Nb, NbSi at 1.0 Å, NbSi at 2.4 Å", "bare_work_function_eV": 3.47}, "fit": "4 cells of Nb₃Si₂(100) on 3 of CdSe(10-10), with [001] along [0001], in 91.5 Å² and 152 atoms; the film is strained by +0.8% and −3.4% in the plane and +1.1% along its normal", "values": {"electron_barrier_eV": -0.21, "hole_barrier_eV": 1.67, "work_of_separation_J_per_m2": 1.82, "shortest_distance_across_A": 2.59, "interface_dipole_eV": -1.09}, "standard_errors": {"electron_barrier_eV": 0.21, "hole_barrier_eV": 0.21}, "definitions": {"electron_barrier_eV": "The substrate's conduction edge less the Fermi level.", "hole_barrier_eV": "The Fermi level less the substrate's valence edge.", "work_of_separation_J_per_m2": "The energy to part the interface into two relaxed slabs, with the film still strained.", "shortest_distance_across_A": "The shortest distance between an atom of the substrate and one of the film.", "interface_dipole_eV": "How far joining raises the film's levels against the substrate's, from where a common vacuum level puts them.", "standard_errors": "Rough allowances for tied endings, a field in a slab or charge in r²SCAN's bands. They aren't statistical, and leave out the method's own error."}, "search": ["the learned potential PET-MAD, with D3's dispersion, relaxed 48 placings of 3 pairs of endings, and has a work of separation of 1.93 J/m² for this one", "CdSe ends, before relaxing and in one cell of its face, in CdSe, CdSe at 1.2 Å", "Nb₃Si₂ ends, before relaxing and in one cell of its face, in Nb, NbSi at 1.0 Å, NbSi at 2.4 Å"], "other_endings": ["in the same DFT with Nb₃Si₂ ending in NbSi, Nb at 1.2 Å, NbSi at 2.2 Å, which ranks 0.27 J/m² behind: electron barrier −0.08 eV, hole barrier 1.54 eV, dipole −0.37 eV and work of separation 1.64 J/m²", "in the same DFT with Nb₃Si₂ ending in NbSi, NbSi at 1.5 Å, Nb at 2.5 Å, which ranks 0.96 J/m² behind: electron barrier 0.02 eV, hole barrier 1.43 eV, dipole −0.39 eV and work of separation 0.86 J/m²"], "bonding": "shortest distance across 2.59 Å (Si–Cd, the film's atom first); contacts within 1.17 times their covalent radii and 0.7 Å of both atoms' shortest: Si–Cd 4.4 per nm² at 2.59–2.82 Å, Nb–Se 12.0 per nm² at 2.62–3.11 Å, Nb–Cd 10.9 per nm² at 2.84–3.20 Å", "structure": {"cell_A": [[0.0, 7.049, 0.0], [-12.985, 0.0, 0.0], [0.0, 0.0, 48.0]], "symbols": "Cd Se Cd Se Cd Se Cd Se Cd Se Cd Se Cd Se Cd Se Cd Se Cd Se Cd Se Cd Se Cd Se Cd Se Cd Se Cd Se Cd Se Cd Se Cd Se Cd Se Cd Se Cd Se Cd Se Cd Se Cd Se Cd Se Cd Se Cd Se Cd Se Cd Se Cd Se Cd Se Cd Se Cd Se Cd Se Cd Se Si Nb Nb Si Nb Si Nb Nb Si Nb Si Nb Nb Si Nb Si Nb Nb Si Nb Si Nb Nb Si Nb Si Nb Nb Si Nb Si Nb Nb Si Nb Si Nb Nb Si Nb Si Nb Nb Si Nb Si Nb Nb Si Nb Si Nb Nb Si Nb Si Nb Nb Si Nb Si Nb Nb Si Nb Si Nb Nb Si Nb Si Nb Nb Si Nb Si Nb Nb Si Nb", "substrate_atoms": 72, "positions_from_the_learned_potential_A": [[-6.49, 6.54, 7.65], [-6.49, 4.15, 6.81], [-8.66, 3.52, 8.16], [-8.66, 0.8, 8.28], [-4.33, 7.0, 10.8], [-4.33, 4.35, 10.71], [-6.49, 3.52, 11.99], [-6.49, 0.87, 11.99], [-6.49, 7.05, 14.49], [-6.49, 4.39, 14.49], [-8.66, 3.52, 15.74], [-8.66, 0.87, 15.74], [-4.33, 7.05, 18.24], [-4.33, 4.39, 18.24], [-6.49, 3.52, 19.49], [-6.49, 0.87, 19.49], [-6.49, 7.05, 21.99], [-6.49, 4.39, 21.99], [-8.67, 3.52, 23.24], [-8.65, 0.85, 23.17], [-4.66, 0.59, 26.4], [-3.83, 4.26, 26.25], [-6.34, 4.37, 27.22], [-7.43, 0.92, 27.3], [-2.16, 6.54, 7.65], [-2.16, 4.15, 6.81], [-4.33, 3.52, 8.16], [-4.33, 0.8, 8.28], [-12.98, 7.0, 10.8], [-0.0, 4.35, 10.71], [-2.16, 3.52, 11.99], [-2.16, 0.87, 11.99], [-2.16, 7.05, 14.49], [-2.16, 4.39, 14.49], [-4.33, 3.52, 15.74], [-4.33, 0.87, 15.74], [-0.0, 7.05, 18.24], [-0.0, 4.39, 18.24], [-2.16, 3.52, 19.49], [-2.16, 0.87, 19.49], [-2.16, 7.05, 21.99], [-2.16, 4.39, 21.99], [-4.32, 3.41, 23.26], [-4.36, 0.79, 23.56], [-12.79, 0.33, 25.52], [-12.3, 4.8, 25.21], [-1.16, 4.33, 26.93], [-1.64, 0.89, 27.27], [-10.82, 6.54, 7.65], [-10.82, 4.15, 6.81], [-12.99, 3.52, 8.16], [-12.98, 0.8, 8.28], [-8.66, 7.0, 10.8], [-8.66, 4.35, 10.71], [-10.82, 3.52, 11.99], [-10.82, 0.87, 11.99], [-10.82, 7.05, 14.49], [-10.82, 4.39, 14.49], [-12.99, 3.52, 15.74], [-12.99, 0.87, 15.74], [-8.66, 7.05, 18.24], [-8.66, 4.39, 18.24], [-10.82, 3.52, 19.49], [-10.82, 0.87, 19.49], [-10.82, 7.05, 21.99], [-10.82, 4.39, 21.99], [-0.02, 3.51, 23.05], [-0.01, 0.96, 23.06], [-8.88, 6.57, 25.34], [-8.59, 4.05, 25.87], [-11.31, 4.39, 27.58], [-10.59, 0.97, 26.73], [-7.12, 2.64, 41.19], [-5.34, 0.87, 40.65], [-8.37, 0.87, 39.71], [-3.81, 2.64, 39.62], [-6.27, 2.64, 38.61], [-8.74, 2.64, 37.78], [-4.16, 0.87, 37.45], [-7.42, 0.88, 36.38], [-5.47, 2.63, 36.12], [-9.53, 2.64, 35.24], [-7.09, 2.65, 34.37], [-5.15, 0.88, 34.1], [-8.42, 0.89, 33.05], [-3.83, 2.64, 32.72], [-6.27, 2.66, 31.88], [-8.74, 2.65, 31.01], [-4.18, 0.88, 30.68], [-7.35, 0.88, 29.89], [-5.5, 2.68, 29.29], [-9.28, 2.55, 28.39], [-0.63, 2.64, 41.19], [-11.83, 0.87, 40.65], [-1.88, 0.87, 39.71], [-10.3, 2.64, 39.62], [-12.76, 2.64, 38.61], [-2.24, 2.64, 37.78], [-10.65, 0.87, 37.45], [-0.93, 0.88, 36.38], [-11.96, 2.63, 36.12], [-3.03, 2.64, 35.24], [-0.6, 2.65, 34.37], [-11.64, 0.88, 34.1], [-1.9, 0.89, 32.99], [-10.34, 2.66, 32.73], [-12.76, 2.67, 31.85], [-2.23, 2.63, 30.95], [-10.63, 0.88, 30.78], [-0.87, 0.88, 29.76], [-11.92, 2.51, 29.26], [-3.11, 2.72, 28.44], [-7.12, 6.16, 41.19], [-5.34, 4.4, 40.65], [-8.37, 4.4, 39.71], [-3.81, 6.16, 39.62], [-6.27, 6.16, 38.61], [-8.74, 6.16, 37.78], [-4.16, 4.39, 37.45], [-7.42, 4.4, 36.38], [-5.47, 6.15, 36.12], [-9.53, 6.16, 35.24], [-7.09, 6.18, 34.37], [-5.15, 4.41, 34.1], [-8.42, 4.41, 33.05], [-3.83, 6.18, 32.71], [-6.27, 6.15, 31.87], [-8.73, 6.17, 31.04], [-4.15, 4.41, 30.74], [-7.36, 4.42, 29.9], [-5.51, 6.13, 29.25], [-9.37, 6.39, 28.5], [-0.63, 6.16, 41.19], [-11.83, 4.4, 40.65], [-1.88, 4.4, 39.71], [-10.3, 6.16, 39.62], [-12.76, 6.16, 38.61], [-2.24, 6.16, 37.78], [-10.65, 4.39, 37.45], [-0.93, 4.4, 36.38], [-11.96, 6.15, 36.12], [-3.03, 6.16, 35.24], [-0.6, 6.18, 34.37], [-11.64, 4.41, 34.1], [-1.91, 4.41, 33.01], [-10.35, 6.16, 32.74], [-12.76, 6.15, 31.85], [-2.23, 6.17, 30.94], [-10.65, 4.42, 30.67], [-0.84, 4.39, 29.79], [-11.94, 6.3, 29.27], [-3.11, 6.08, 28.44]], "relaxed_positions_A": [[-6.49, 6.54, 7.65], [-6.49, 4.15, 6.81], [-8.66, 3.52, 8.16], [-8.66, 0.8, 8.28], [-4.33, 7.0, 10.8], [-4.33, 4.35, 10.71], [-6.49, 3.52, 11.99], [-6.49, 0.87, 11.99], [-6.49, 7.05, 14.49], [-6.49, 4.39, 14.49], [-8.66, 3.52, 15.74], [-8.66, 0.87, 15.74], [-4.33, 7.05, 18.24], [-4.33, 4.39, 18.24], [-6.49, 3.52, 19.49], [-6.49, 0.87, 19.49], [-6.49, 7.05, 21.99], [-6.49, 4.39, 21.99], [-8.67, 3.51, 23.25], [-8.65, 0.85, 23.14], [-4.66, 0.79, 26.56], [-3.86, 4.27, 26.21], [-6.35, 4.38, 27.22], [-7.44, 0.93, 27.3], [-2.16, 6.54, 7.65], [-2.16, 4.15, 6.81], [-4.33, 3.52, 8.16], [-4.33, 0.8, 8.28], [-12.98, 7.0, 10.8], [-0.0, 4.35, 10.71], [-2.16, 3.52, 11.99], [-2.16, 0.87, 11.99], [-2.16, 7.05, 14.49], [-2.16, 4.39, 14.49], [-4.33, 3.52, 15.74], [-4.33, 0.87, 15.74], [0.0, 7.05, 18.24], [0.0, 4.39, 18.24], [-2.16, 3.52, 19.49], [-2.16, 0.87, 19.49], [-2.16, 7.05, 21.99], [-2.16, 4.39, 21.99], [-4.32, 3.42, 23.33], [-4.35, 0.79, 23.53], [-12.81, 0.25, 25.53], [-12.27, 4.75, 25.21], [-1.13, 4.25, 26.92], [-1.63, 0.87, 27.27], [-10.82, 6.54, 7.65], [-10.82, 4.15, 6.81], [-12.99, 3.52, 8.16], [-12.98, 0.8, 8.28], [-8.66, 7.0, 10.8], [-8.66, 4.35, 10.71], [-10.82, 3.52, 11.99], [-10.82, 0.87, 11.99], [-10.82, 7.05, 14.49], [-10.82, 4.39, 14.49], [-12.99, 3.52, 15.74], [-12.99, 0.87, 15.74], [-8.66, 7.05, 18.24], [-8.66, 4.39, 18.24], [-10.82, 3.52, 19.49], [-10.82, 0.87, 19.49], [-10.82, 7.05, 21.99], [-10.82, 4.39, 21.99], [-0.02, 3.51, 23.05], [-0.01, 0.94, 23.06], [-8.87, 6.58, 25.34], [-8.56, 4.06, 25.82], [-11.24, 4.4, 27.61], [-10.61, 0.98, 26.7], [-7.13, 2.63, 41.23], [-5.34, 0.87, 40.7], [-8.38, 0.87, 39.75], [-3.82, 2.63, 39.66], [-6.28, 2.63, 38.65], [-8.74, 2.63, 37.82], [-4.16, 0.86, 37.5], [-7.43, 0.87, 36.42], [-5.47, 2.62, 36.16], [-9.53, 2.63, 35.29], [-7.1, 2.65, 34.42], [-5.15, 0.87, 34.14], [-8.42, 0.88, 33.09], [-3.84, 2.63, 32.75], [-6.29, 2.65, 31.9], [-8.75, 2.64, 31.02], [-4.19, 0.87, 30.75], [-7.37, 0.87, 29.91], [-5.49, 2.69, 29.29], [-9.28, 2.51, 28.41], [-0.63, 2.63, 41.23], [-11.84, 0.87, 40.7], [-1.89, 0.87, 39.75], [-10.31, 2.63, 39.66], [-12.77, 2.63, 38.65], [-2.25, 2.63, 37.82], [-10.66, 0.86, 37.5], [-0.94, 0.87, 36.42], [-11.97, 2.62, 36.16], [-3.04, 2.63, 35.29], [-0.61, 2.65, 34.42], [-11.65, 0.87, 34.14], [-1.9, 0.88, 33.04], [-10.36, 2.65, 32.76], [-12.78, 2.67, 31.87], [-2.25, 2.62, 30.97], [-10.66, 0.88, 30.8], [-0.89, 0.87, 29.78], [-11.94, 2.53, 29.25], [-3.1, 2.74, 28.44], [-7.13, 6.15, 41.23], [-5.34, 4.39, 40.7], [-8.38, 4.39, 39.75], [-3.82, 6.15, 39.66], [-6.28, 6.15, 38.65], [-8.74, 6.15, 37.82], [-4.16, 4.39, 37.5], [-7.43, 4.39, 36.42], [-5.47, 6.15, 36.16], [-9.53, 6.16, 35.29], [-7.1, 6.17, 34.42], [-5.15, 4.4, 34.14], [-8.41, 4.4, 33.08], [-3.84, 6.17, 32.75], [-6.28, 6.15, 31.9], [-8.75, 6.17, 31.04], [-4.17, 4.4, 30.8], [-7.4, 4.41, 29.91], [-5.48, 6.11, 29.27], [-9.35, 6.4, 28.49], [-0.63, 6.15, 41.23], [-11.84, 4.39, 40.7], [-1.89, 4.39, 39.75], [-10.31, 6.15, 39.66], [-12.77, 6.15, 38.65], [-2.25, 6.15, 37.82], [-10.66, 4.39, 37.5], [-0.94, 4.39, 36.42], [-11.97, 6.15, 36.16], [-3.04, 6.16, 35.29], [-0.61, 6.17, 34.42], [-11.65, 4.4, 34.14], [-1.9, 4.4, 33.04], [-10.36, 6.16, 32.77], [-12.78, 6.15, 31.87], [-2.24, 6.17, 30.96], [-10.69, 4.41, 30.76], [-0.89, 4.39, 29.8], [-11.96, 6.27, 29.27], [-3.09, 6.02, 28.43]], "largest_force_eV_per_A": 0.069}, "notes_on_the_results": {"warnings": ["The Fermi level has reached r²SCAN's own conduction band, whose carriers hold it back, so the barriers are less sure. The edges are read just behind the relaxed atoms.", "A negative barrier's size isn't reliable, since the edges were corrected after the charge had settled, and the k-mesh misses the band's extremum. It means that there is little or no barrier, and that the other is about the gap.", "The interface has rearranged, moving an atom of Cd in CdSe by 1.3 Å. The work includes that, and another search could end elsewhere."]}, "run_times": ["structure search with the learned potential PET-MAD and D3 (152 atoms): 259 s on 16 vCPUs (Intel Xeon).", "r²SCAN+rVV10 potentials and edges of a bulk crystal in our DFT code (4 atoms): 6 s on 16 vCPUs (AMD EPYC).", "HSE06 band edges of a bulk crystal in our DFT code (4 atoms): 26 s on 16 vCPUs (Intel Xeon).", "r²SCAN+rVV10 relaxation of a slab in our DFT code, 7 runs (72 to 152 atoms): 62 to 778 s each on 16 vCPUs (AMD EPYC, Intel Xeon).", "r²SCAN+rVV10 single point of a slab in our DFT code, 3 runs (152 atoms): 329 to 631 s each on 60 vCPUs (AMD EPYC).", "r²SCAN+rVV10 single point of a slab in our DFT code, 4 runs (72 to 80 atoms): 53 to 277 s each on 16 vCPUs (AMD EPYC, Intel Xeon)."]}